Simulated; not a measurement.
{"formula": "Bi6ZrO8(PO4)2", "space_group": "C2", "property": "orbital make-up of the electronic states", "method": {"name": "r²SCAN, with Löwdin's projections of the states", "program": "our DFT code", "known_error": "In our tests on 61 crystals, our DFT code and VASP agreed within 0.05 eV on a centre and 1 point on a share nine times in ten, but another choice of orbitals often changes a share by 10 to 60% of itself, and typically moves a centre by 0.1 eV, or by 0.3 for an early metal's d and 0.7 for a metal's p."}, "notes": ["Our DFT code projects the states on free atoms' orbitals, made orthogonal by Löwdin's method, and our own script averages over energy, so counts and shares are approximate.", "A shell's centre is the mean energy of the middle 80% of its filled states, over all its element's atoms, and its marks are the means around their 10% and 90% points. Its count includes its share of the bonds, so a formally empty shell has one too.", "What a shell has below the lowest energy that is counted, as in the 2s bands of N, O and F, is left out, so its count can be short.", "Energies are from the valence-band top, and states are counted down to −12 eV, or −17 for Bi 6s. A shell may have gaps between its marks, so its centre is a mean and needn't be a level. Weight in a distant band can pull a mark far out, and the centre too.", "The shares of the highest filled and the lowest empty state are means over any states that are degenerate with them. Those within 0.3 eV can differ, since a flatter band nearby can outweigh that state.", "The rest of the states lies in shells that aren't named, such as most elements' outer s, or in no orbital, as between the atoms. Most metals' empty p shells aren't projected on, so their neighbours' counts and shares take in part of that weight.", "These states are calculated without spin–orbit coupling, which would split Bi 6p.", "The remaining notes are on the crystal's structure and ground state.", "With spin–orbit coupling a gap in r²SCAN is usually too narrow, so it needn't be nearer the real one than the gap without."], "values": {"filled_shells": {"Bi 6s": {"electrons_per_atom": 1.8, "centre_eV": -7.94, "lower_mark_eV": -9.9, "upper_mark_eV": -0.9}, "Bi 6p": {"electrons_per_atom": 1.3, "centre_eV": -3.31, "lower_mark_eV": -5.1, "upper_mark_eV": -1.1}, "Zr 4d": {"electrons_per_atom": 1.8, "centre_eV": -3.77, "lower_mark_eV": -7.5, "upper_mark_eV": -1.3}, "P 3p": {"electrons_per_atom": 1.1, "centre_eV": -5.03, "lower_mark_eV": -6.4, "upper_mark_eV": -2.4}, "O 2p": {"electrons_per_atom": 5.0, "centre_eV": -2.56, "lower_mark_eV": -6.0, "upper_mark_eV": -0.6}}, "shares_within_0.3_eV_of_the_valence_band_top_percent": {"O 2p": 79, "Bi 6s": 13, "Bi 6p": 5, "the rest": 2}, "shares_within_0.3_eV_of_the_conduction_band_bottom_percent": {"Bi 6p": 70, "O 2p": 8, "Bi 6s": 3, "Zr 4d": 1, "the rest": 18}, "shares_of_the_highest_filled_state_percent": {"O 2p": 79, "Bi 6s": 14, "Bi 6p": 4, "the rest": 3}, "shares_of_the_lowest_empty_state_percent": {"Bi 6p": 69, "O 2p": 6, "Zr 4d": 2, "the rest": 22}}, "structure": {"cell": {"a": 15.544, "b": 5.476, "c": 11.421, "beta": 132.69}, "sites": [["Bi", "4c", 0.0088, 0, 0.35], ["Bi", "4c", 0.1649, 0.4969, 0.6778], ["Bi", "4c", 0.1795, 0.5591, 0.0169], ["Zr", "2a", 0, 0.9924, 0], ["P", "4c", 0.1341, 0.4889, 0.2798], ["O", "2b", 0, 0.2511, 0.5], ["O", "2b", 0, 0.7656, 0.5], ["O", "4c", 0.0508, 0.7039, 0.1678], ["O", "4c", 0.0708, 0.2521, 0.175], ["O", "4c", 0.1402, 0.474, 0.4174], ["O", "4c", 0.1463, 0.7383, 0.8187], ["O", "4c", 0.1473, 0.232, 0.8144], ["O", "4c", 0.153, 0.9319, 0.0577], ["O", "4c", 0.2501, 0.5139, 0.3198]], "relaxed_in": "r²SCAN", "starting_structure": "a guess, made by putting other elements into another crystal's structure, and relaxing or resizing it with learned potentials"}, "ground_state": {"method": "r²SCAN", "program": "our DFT code", "energy_above_hull_meV_per_atom": 0, "magnetic_order": "none"}, "notes_on_the_results": {"notes": ["The remaining notes are on the crystal's structure and ground state.", "Without spin–orbit coupling, a wide gap in r²SCAN of an oxide of Bi is typically within about 10% of the measured edge of absorption."]}, "run_times": {"this_property": ["Our DFT code, r²SCAN single point with density of states (25 atoms, 5×5×5 k-mesh, 11×11×11 k-mesh for the density of states): 3.6 min on 16 vCPUs (AMD EPYC)."]}}